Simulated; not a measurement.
{"film": "amorphous In–Mg oxide (In:Mg = 5:1)", "defect": "an oxygen vacancy", "series": "Oxygen vacancies in amorphous In–Mg oxide (In:Mg = 5:1), from site to site", "method": "Plane-wave PAW DFT in our DFT code, at the one k-point (¼, ¼, ¼) and at the film's own fixed lattice. r²SCAN found the structures, with the middle of a smooth cutoff at 330 eV in the searches and then at 540 eV. HSE06, DD-PBE0 and HISS are single points at those structures, at 510 eV. DD-PBE0 has 1/ε∞ = 0.254 of exact exchange, by the film's calculated ε∞, and HISS is a double range-separated hybrid. An even number of electrons was relaxed without spin, and then tested for a lower magnetic state in r²SCAN, but in the hybrids only at saddles with a narrow gap. \"HSE06, relaxed\" is no single point, but has each structure converged again in HSE06. At each charge DFT relaxed starting structures about the site, and for a full shell that stayed there a learned potential proposed more. The lowest form at the site was taken, which needn't be the lowest in the cell. Where hops were searched, it then settled, step by step, into any lower minimum that it reaches with its electrons kept, either over less than 0.2 eV or, if that minimum is no hop away, by a way no higher than its lowest hop. Values are for the settled form unless they say otherwise. A vacancy lies at that O site of the perfect film which is left over when all O are matched to those by the least movement, so it can move while trapped electrons stay on some of the same metals. An ionised one often settles at another site, and its main level then includes that move. Annealing, which wasn't done, would let an ionised one find lower sites and the glass close up further about it, and so raise its levels. Where no other start held two electrons, some moved metals or an O by 1 to 3 Å to make room for them, and how fast such a form arises is unknown. A hop moves an O or H by over 1.5 Å to another site, or changes what an H is bonded to. It keeps any trapped electrons at every minimum and saddle on its way, and in r²SCAN has a barrier back of at least 0.15 eV. Its barrier is r²SCAN's highest saddle over the start, with no zero-point energy or correction for images. Where it has several, those within 0.1 eV of that one were tested too, and some lower ones, as where its prefactor is large. Its rate adds the waiting time over any of them that lengthens the wait by a quarter or more in some method. An untested one may still be the slowest. A rate is along that one way, and counts no time in any minimum but the start. A hop's end may fall further. A single hop may be undone, so these aren't the activation energies of diffusion. Climbing-image nudged elastic bands (NEBs) ran towards the likeliest neighbouring minima. A saddle was sought at each hump, and any that converged was relaxed down both sides, until saddles, or NEBs with no hump, joined the two ends, or a few rounds had run. The lowest hops found are given, with each sort of end in turn. Rates are from harmonic transition-state theory with quantum modes and no thermal expansion, times Skodje and Truhlar's tunnelling factor for a parabolic barrier. A prefactor is one saddle's rate divided by exp(−barrier/kT), so it includes the zero-point energy, which the barrier leaves out. Every method's rate has r²SCAN's prefactor, in which any other mode within 15 cm⁻¹ of zero counts as 15. The modes are the whole cell's, at the lower cutoff. Structures and charges are r²SCAN's. A metal counts as bonded to O and to H within 2.65 and 2.45 Å for In and 2.65 and 2.45 Å for Mg. A bond to O is broken or made if it passes that by 0.15 Å on both sides. Coordinates are in Å from the O, the vacant site, the H or the middle of two H.", "film's_making": "The film is modelled by 6 cubic and periodic cells of 145 atoms, with no surface and no hydrogen of their own. They're fully oxidised (In at +3, Mg at +2), so no cation dopes them, and they have no carriers. A learned potential cooled each from a melt, at 30 K/ps from 1,900 to 700 K, at no pressure. Its cations began mixed at random, and cells so small can't show whether they would separate. 2 more of this film's cells were dropped for beginning to crystallise. r²SCAN relaxed the cells to zero pressure, though a cube keeps a shear stress, mostly of 1 to 2 GPa, and aged them: it put a vacancy (neutral, and +2) or a proton at each O, or a hydride beside each metal atom, relaxed, undid that and relaxed again, and kept forms that were over 0.04 eV lower with no O–O or metal–metal bond. A wider search can still find lower ones. A sputtered or ALD film isn't made so, and its structure may differ.", "known_errors": "A random sample of defects was repeated, across some tens of amorphous oxides of In or Sn with various other cations. At the same structures, 55 r²SCAN barriers differed in VASP by 0.04 eV (root mean square; 5% of their mean). Against the RPA at the same structures, 227 barriers differed by 14% of their mean in r²SCAN, 8% in HSE06, 7% in DD-PBE0 and 18% in HISS (root mean squares). On average r²SCAN's were 7% lower, and HISS's 7% higher. The following tests are of the same methods in amorphous In–Ga–Zn oxides, and not in this film. At 34 sites r²SCAN's search was repeated with twice the effort and another seed. Of their 50 lowest barriers, 37 stayed within 0.05 eV. The rest moved by a median of 24%, and three several-fold, mostly as the defect began in another form. At the full cutoff and with opposite finite differences, 12 hops' r²SCAN prefactors moved by 0.08 of a decade (root mean square; 20%), but the harmonic approximation itself wasn't tested. Converged again in cells eight times as large, in r²SCAN at the lower cutoff, 61 barriers moved by 0.10 eV (root mean square; 12% of their mean), and most where the defect rearranges the film widely. Nine more had saddles whose filled level lay over r²SCAN's conduction edge or within 0.3 eV of it, and at least four of those ionised. Even with their electrons kept at the defect, the nine fell by 25% on average (17% in HSE06 at those structures), and two by over 75%. ", "lab_check": "Nothing that this method gives for defects in this film has been checked against measurements. Against six measured amorphous oxides with Sn or Mg, HSE06's gaps were on average 31% too narrow, and HISS's and DD-PBE0's 12 and 15% off (root mean squares). What follows is of the same method in oxides of In, Ga and Zn alone. We found no measured barrier or rate that is known to be this defect's, so these values are unchecked. Models of films' anneals and transistors' drift that were built on like calculations have missed their tests against measurements.", "cell": {"atoms": "In50 Mg10 O85", "side_Å": 12.41, "film's_density_g/cm³": 6.47}, "site": "cell 1, site 78 (In4), an O that was chosen at random, apart from its cell's others, but its defect then led to a lower form of the cell, in which it needn't be a typical one", "charges": [{"charge": "+2", "start": {"vacant_O_site_in_the_perfect_film,_which_isn't_the_chosen_one": {"its_metals_(and_how_many_O_each_has)": "In at 2.08 Å (6 O), In at 2.14 Å (5 O), In at 2.28 Å (6 O), In at 2.34 Å (7 O)", "Bader_charge_e": -1.31, "electron's_potential_energy_over_the_mean_at_O_eV": -0.11}}, "search": "17 relaxations at neighbouring places, 32 NEBs and 30 saddles", "hops": [{"hop": "the vacancy moves", "saddles_on_the_way": 3, "at_the_highest": "a rearrangement on the way", "film's_change": {"furthest_move": "O by 1.60 Å", "move_over_0.5_Å": "5 O and 1 In", "bonds_broken": "3 In–O", "bonds_made": "6 In–O"}, "saddle": {"its_unstable_mode_moves_most": "O", "moving_O's_metals": "In at 2.10 Å (6 O), In at 2.12 Å (5 O), In at 2.13 Å (6 O)", "atoms_within_3.5_Å_of_the_moving_O_xyz": "O 0.00 0.00 0.00; In -0.72 1.86 0.65; In 1.69 0.40 -1.22; In -1.74 -1.16 0.37; O 0.87 2.30 -1.15; In 1.47 -1.94 1.35; O -2.46 0.75 1.12; O 2.33 -1.50 -0.50; O -0.44 -2.75 0.80; O -1.88 -1.43 -1.91; In -1.61 0.65 -2.58; O -2.40 1.94 -1.19; O 1.31 -0.72 3.04", "imaginary_wavenumber_cm⁻¹": 86}, "end": {"metals_about_the_emptied_site": "In4"}, "end_over_the_start_eV": {"r²SCAN": 0.15, "HSE06": 0.28, "DD-PBE0": 0.28, "HISS": 0.41, "HSE06, relaxed": 0.29}, "barrier_eV": {"r²SCAN": 0.36, "HSE06": 0.44, "DD-PBE0": 0.44, "HISS": 0.53, "HSE06, relaxed": 0.44}, "barrier's_range_across_methods": {"eV": 0.18, "percent_of_their_mean": 40}, "zero-point_change_eV": -0.03, "other_saddles_that_slow_it": [{"over_r²SCAN's_highest_eV": {"r²SCAN": -0.03, "HSE06": 0.01, "DD-PBE0": 0.01, "HISS": 0.06}, "imaginary_wavenumber_cm⁻¹": 82, "zero-point_change_eV": -0.04, "prefactor_THz": {"100 °C": 4.7, "250 °C": 4.0, "400 °C": 3.8}}], "rates": {"100 °C": {"prefactor_THz": 2.2, "log10_of_the_rate_per_second": {"r²SCAN": 7.5, "HSE06": 6.2, "DD-PBE0": 6.2, "HISS": 4.6, "HSE06, relaxed": 6.2}, "range_in_decades": 2.9}, "250 °C": {"prefactor_THz": 2.0, "log10_of_the_rate_per_second": {"r²SCAN": 8.8, "HSE06": 7.9, "DD-PBE0": 7.8, "HISS": 6.7, "HSE06, relaxed": 7.8}, "range_in_decades": 2.1}, "400 °C": {"prefactor_THz": 1.9, "log10_of_the_rate_per_second": {"r²SCAN": 9.5, "HSE06": 8.8, "DD-PBE0": 8.8, "HISS": 7.9, "HSE06, relaxed": 8.8}, "range_in_decades": 1.6}}, "notes": ["Its rates count the other saddle given too, while the barrier and the prefactor beside them are those of r²SCAN's highest alone. A height over it is from single points at both saddles, as the search left them, with spin tested only at a narrow gap. Relaxed HSE06 takes HSE06's."]}, {"hop": "the vacancy moves", "saddles_on_the_way": 1, "film's_change": {"furthest_move": "O by 1.83 Å", "move_over_0.5_Å": "6 O, 3 Mg and 2 In", "bonds_broken": "2 In–O and 5 Mg–O", "bonds_made": "5 In–O and 4 Mg–O"}, "saddle": {"its_unstable_mode_moves_most": "O", "moving_O's_metals": "Mg at 1.99 Å (5 O), In at 2.01 Å (4 O), In at 2.13 Å (6 O)", "atoms_within_3.5_Å_of_the_moving_O_xyz": "O 0.00 0.00 0.00; Mg -0.18 -1.26 -1.52; In -1.23 -0.10 1.59; In 2.07 0.50 0.02; O 1.91 -1.56 -0.86; O -1.43 0.22 -2.45; O 1.41 1.91 1.59; O -2.79 -1.03 0.71; O 2.41 0.87 -2.15; In -1.93 2.13 -1.81; In 2.06 -2.58 0.93; O 2.98 -0.67 1.58; O -1.45 1.61 2.72", "imaginary_wavenumber_cm⁻¹": 37}, "end": {"metals_about_the_emptied_site": "In3Mg"}, "end_over_the_start_eV": {"r²SCAN": -0.1, "HSE06": -0.01, "DD-PBE0": -0.01, "HISS": 0.08, "HSE06, relaxed": 0.0}, "barrier_eV": {"r²SCAN": 0.42, "HSE06": 0.49, "DD-PBE0": 0.49, "HISS": 0.55}, "barrier's_range_across_methods": {"eV": 0.12, "percent_of_their_mean": 25}, "zero-point_change_eV": -0.03, "rates": {"100 °C": {"prefactor_THz": 29.0, "log10_of_the_rate_per_second": {"r²SCAN": 7.7, "HSE06": 6.8, "DD-PBE0": 6.8, "HISS": 6.1}, "range_in_decades": 1.7}, "250 °C": {"prefactor_THz": 27.0, "log10_of_the_rate_per_second": {"r²SCAN": 9.4, "HSE06": 8.7, "DD-PBE0": 8.7, "HISS": 8.1}, "range_in_decades": 1.2}, "400 °C": {"prefactor_THz": 26.0, "log10_of_the_rate_per_second": {"r²SCAN": 10.2, "HSE06": 9.7, "DD-PBE0": 9.7, "HISS": 9.3}, "range_in_decades": 0.9}}, "notes": ["At the saddle, a run in relaxed HSE06 failed."]}, {"hop": "the vacancy moves", "saddles_on_the_way": 1, "film's_change": {"furthest_move": "O by 1.79 Å", "move_over_0.5_Å": "5 O", "bonds_broken": "2 In–O", "bonds_made": "4 In–O"}, "saddle": {"its_unstable_mode_moves_most": "O", "moving_O's_metals": "In at 2.02 Å (4 O), In at 2.08 Å (5 O), In at 2.64 Å (6 O)", "atoms_within_3.5_Å_of_the_moving_O_xyz": "O 0.00 0.00 0.00; In -1.26 1.09 -1.15; In -0.45 -1.82 0.91; O 1.73 -1.85 0.73; In 1.74 -1.35 -1.45; O -1.64 -2.37 -0.74; O 2.79 0.50 -0.93; In -0.97 2.07 2.01; O -1.58 2.65 0.15; O -0.21 0.64 3.31; O -2.91 0.07 -1.72; O 1.16 3.02 -0.98; O -0.42 1.69 -2.97; In 3.27 -0.45 1.02", "imaginary_wavenumber_cm⁻¹": 138}, "end": {"metals_about_the_emptied_site": "In4"}, "end_over_the_start_eV": {"r²SCAN": 0.29, "HSE06": 0.28, "DD-PBE0": 0.28, "HISS": 0.25, "HSE06, relaxed": 0.31}, "barrier_eV": {"r²SCAN": 0.52, "HSE06": 0.53, "DD-PBE0": 0.53, "HISS": 0.56, "HSE06, relaxed": 0.52}, "barrier's_range_across_methods": {"eV": 0.04, "percent_of_their_mean": 8}, "zero-point_change_eV": -0.01, "rates": {"100 °C": {"prefactor_THz": 3.8, "log10_of_the_rate_per_second": {"r²SCAN": 5.6, "HSE06": 5.5, "DD-PBE0": 5.5, "HISS": 5.0, "HSE06, relaxed": 5.5}, "range_in_decades": 0.6}, "250 °C": {"prefactor_THz": 3.8, "log10_of_the_rate_per_second": {"r²SCAN": 7.6, "HSE06": 7.5, "DD-PBE0": 7.5, "HISS": 7.2, "HSE06, relaxed": 7.6}, "range_in_decades": 0.4}, "400 °C": {"prefactor_THz": 3.8, "log10_of_the_rate_per_second": {"r²SCAN": 8.7, "HSE06": 8.6, "DD-PBE0": 8.6, "HISS": 8.4, "HSE06, relaxed": 8.7}, "range_in_decades": 0.3}}}]}], "note_on_the_runs": "A run of rough relaxations has up to four, with the time of all and the steps of the longest.", "run_times": ["rough r²SCAN relaxations of a search, in our DFT code, 6 runs (144 atoms): 276 to 1,030 s each on 4 vCPUs (AMD EPYC, Intel Xeon).", "rough r²SCAN bands, with their saddles and descents, in our DFT code, 32 runs (144 atoms): 153 to 2,188 s each on 4 vCPUs (AMD EPYC, Intel Xeon).", "r²SCAN saddle search and single point, in our DFT code, 3 runs (144 atoms): 149 to 503 s each on 8 vCPUs (AMD EPYC, Intel Xeon).", "single points in HSE06, DD-PBE0, HISS, with the search for lower states, in our DFT code, 6 runs (144 atoms): 36 to 47 s each on one H100.", "HSE06 saddle search and single point, in our DFT code, 2 runs (144 atoms): 29 to 35 s each on one H100.", "r²SCAN relaxation and single point, in our DFT code, 3 runs (144 atoms): 120 to 418 s each on 8 vCPUs (AMD EPYC, Intel Xeon).", "HSE06 relaxation and single point, in our DFT code, 3 runs (144 atoms): 20 to 23 s each on one H100.", "the whole cell's rough r²SCAN force constants, by finite differences, in our DFT code, 6 runs (144 atoms): 138 to 168 s each on one H100.", "single points in r²SCAN, HSE06, DD-PBE0, HISS, with the search for lower states, in our DFT code, 3 runs (144 atoms): 36 to 92 s each on one H100."]}